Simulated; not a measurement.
{"film": "amorphous In–Ga–Zn oxide (In:Ga:Zn = 1:1:2)", "defect": "an oxygen vacancy", "series": "Oxygen vacancies in amorphous In–Ga–Zn oxide (In:Ga:Zn = 1:1:2), from site to site", "method": "Plane-wave PAW DFT in our DFT code, at the one k-point (¼, ¼, ¼) and at the film's own fixed lattice. r²SCAN found the structures, with the middle of a smooth cutoff at 330 eV in the searches and then at 540 eV. HSE06, DD-PBE0 and HISS are single points at those structures, at 510 eV. DD-PBE0 has 1/ε∞ = 0.28 of exact exchange, by the film's calculated ε∞, and HISS is a double range-separated hybrid. An even number of electrons was relaxed without spin, and then tested for a lower magnetic state in r²SCAN, but in the hybrids only at saddles with a narrow gap. \"HSE06, relaxed\" is no single point, but has each structure converged again in HSE06. At each charge DFT relaxed starting structures about the site, and for a full shell that stayed there a learned potential proposed more. The lowest form at the site was taken, which needn't be the lowest in the cell. Where hops were searched, it then settled, step by step, into any lower minimum that it reaches with its electrons kept, either over less than 0.2 eV or, if that minimum is no hop away, by a way no higher than its lowest hop. Values are for the settled form unless they say otherwise. A vacancy lies at that O site of the perfect film which is left over when all O are matched to those by the least movement, so it can move while trapped electrons stay on some of the same metals. An ionised one often settles at another site, and its main level then includes that move. Annealing, which wasn't done, would let an ionised one find lower sites and the glass close up further about it, and so raise its levels. A hop moves an O or H by over 1.5 Å to another site, or changes what an H is bonded to. It keeps any trapped electrons at every minimum and saddle on its way, and in r²SCAN has a barrier back of at least 0.15 eV. Its barrier is r²SCAN's highest saddle over the start, with no zero-point energy or correction for images. Where it has several, those within 0.1 eV of that one were tested too, and some lower ones, as where its prefactor is large. Its rate adds the waiting time over any of them that lengthens the wait by a quarter or more in some method. An untested one may still be the slowest. A rate is along that one way, and counts no time in any minimum but the start. A hop's end may fall further. A single hop may be undone, so these aren't the activation energies of diffusion. Climbing-image nudged elastic bands (NEBs) ran towards the likeliest neighbouring minima. A saddle was sought at each hump, and any that converged was relaxed down both sides, until saddles, or NEBs with no hump, joined the two ends, or a few rounds had run. The lowest hops found are given, with each sort of end in turn. Rates are from harmonic transition-state theory with quantum modes and no thermal expansion, times Skodje and Truhlar's tunnelling factor for a parabolic barrier. A prefactor is one saddle's rate divided by exp(−barrier/kT), so it includes the zero-point energy, which the barrier leaves out. Every method's rate has r²SCAN's prefactor, in which any other mode within 15 cm⁻¹ of zero counts as 15. The modes are the whole cell's, at the lower cutoff. Structures and charges are r²SCAN's. In, Ga and Zn count as bonded to O within 2.65, 2.35 and 2.5 Å, and to H within 2.45, 2.2 and 2.25. A bond to O is broken or made if it passes that by 0.15 Å on both sides. Coordinates are in Å from the O, the vacant site, the H or the middle of two H.", "film's_making": "The film is modelled by 8 cubic, periodic and stoichiometric cells of 162 atoms, with no surface and no hydrogen of their own. A learned potential cooled each from a melt, at 30 K/ps from 1,900 to 700 K, at no pressure. Most compositions were cooled more slowly, but those like this one then tend to crystallise. r²SCAN relaxed the cells to zero pressure, though a cube keeps a shear stress of about 1 GPa, and aged them: it put a vacancy (neutral, and +2) or a proton at each O, or a hydride beside each metal atom, relaxed, undid that and relaxed again, and kept any form that was over 0.04 eV lower with no O–O or metal–metal bond. A wider search can still find lower ones. A sputtered or ALD film isn't made so, and its structure may differ.", "known_errors": "At 34 sites r²SCAN's search was repeated with twice the effort and another seed. Of their 50 lowest barriers, 37 stayed within 0.05 eV. The rest moved by a median of 24%, and three several-fold, mostly as the defect began in another form. At the full cutoff and with opposite finite differences, 12 hops' r²SCAN prefactors moved by 0.08 of a decade (root mean square; 20%), but the harmonic approximation itself wasn't tested. Converged again in cells eight times as large, in r²SCAN at the lower cutoff, 61 barriers moved by 0.10 eV (root mean square; 12% of their mean), and most where the defect rearranges the film widely. Nine more had saddles whose filled level lay over r²SCAN's conduction edge or within 0.3 eV of it, and at least four of those ionised. Even with their electrons kept at the defect, the nine fell by 25% on average (17% in HSE06 at those structures), and two by over 75%. At the same structures, 31 r²SCAN barriers differed in VASP by 0.05 eV (root mean square; 6%). Against the RPA at the same structures, 36 barriers of defects with H were on average 12% lower in r²SCAN, and 7 to 8% in HSE06 and DD-PBE0, while HISS's scattered by 12%. For 24 of bare vacancies, the root mean square difference was 5% in HSE06 and DD-PBE0, 10% in r²SCAN and 14% in HISS. ", "lab_check": "We found no measured barrier or rate that is known to be this defect's, so these values are unchecked. Models of films' anneals and transistors' drift that were built on like calculations have missed their tests against measurements.", "cell": {"atoms": "In18 Ga18 Zn36 O90", "side_Å": 12.8, "film's_density_g/cm³": 5.67}, "site": "cell 6, site 116 (InZn3), an O that was chosen at random, apart from its cell's others", "charges": [{"charge": "+2", "start": {"vacant_O_site_in_the_perfect_film": {"its_metals_(and_how_many_O_each_has)": "Zn at 1.93 Å (4 O), Zn at 2.01 Å (5 O), In at 2.08 Å (5 O), Zn at 2.11 Å (4 O)", "Bader_charge_e": -1.27, "electron's_potential_energy_over_the_mean_at_O_eV": 0.13}}, "search": "11 relaxations at neighbouring places, 23 NEBs and 24 saddles", "hops": [{"hop": "the vacancy moves", "saddles_on_the_way": 3, "at_the_highest": "a rearrangement on the way", "film's_change": {"furthest_move": "O by 1.91 Å", "move_over_0.5_Å": "6 O, 8 Zn and 1 In", "bonds_broken": "1 In–O and 7 Zn–O", "bonds_made": "2 In–O and 12 Zn–O"}, "saddle": {"its_unstable_mode_moves_most": "O", "moving_O's_metals": "In at 2.14 Å (5 O), Zn at 2.17 Å (5 O), Zn at 2.29 Å (4 O), In at 2.43 Å (6 O)", "atoms_within_3.5_Å_of_the_moving_O_xyz": "O 0.00 0.00 0.00; In -0.03 -2.08 0.49; Zn 1.78 1.20 -0.33; Zn 0.00 0.73 2.17; In -0.18 0.67 -2.33; O 0.94 2.22 1.28; O 1.86 0.22 -2.25; Zn -2.22 1.78 0.81; O 0.66 2.54 -1.48; O 0.87 -2.65 -1.30; O -1.93 -1.76 1.75; Zn -2.94 -1.19 0.08; O -1.88 1.15 2.55; O -1.95 -2.70 -0.78; Zn -0.15 3.43 0.04", "imaginary_wavenumber_cm⁻¹": 41}, "end": {"metals_about_the_emptied_site": "In2Zn2"}, "end_over_the_start_eV": {"r²SCAN": -0.29, "HSE06": -0.35, "DD-PBE0": -0.38, "HISS": -0.38, "HSE06, relaxed": -0.35}, "barrier_eV": {"r²SCAN": 0.43, "HSE06": 0.43, "DD-PBE0": 0.42, "HISS": 0.46, "HSE06, relaxed": 0.44}, "barrier's_range_across_methods": {"eV": 0.04, "percent_of_their_mean": 9}, "zero-point_change_eV": -0.02, "rates": {"100 °C": {"prefactor_THz": 7.9, "log10_of_the_rate_per_second": {"r²SCAN": 7.1, "HSE06": 7.1, "DD-PBE0": 7.2, "HISS": 6.7, "HSE06, relaxed": 6.9}, "range_in_decades": 0.5}, "250 °C": {"prefactor_THz": 7.9, "log10_of_the_rate_per_second": {"r²SCAN": 8.7, "HSE06": 8.7, "DD-PBE0": 8.8, "HISS": 8.5, "HSE06, relaxed": 8.7}, "range_in_decades": 0.4}, "400 °C": {"prefactor_THz": 7.9, "log10_of_the_rate_per_second": {"r²SCAN": 9.7, "HSE06": 9.7, "DD-PBE0": 9.7, "HISS": 9.4, "HSE06, relaxed": 9.6}, "range_in_decades": 0.3}}}, {"hop": "the vacancy moves", "saddles_on_the_way": 1, "film's_change": {"furthest_move": "O by 1.98 Å", "move_over_0.5_Å": "9 O, 6 Zn, 1 In and 1 Ga", "bonds_broken": "3 In–O, 1 Ga–O and 8 Zn–O", "bonds_made": "2 In–O and 9 Zn–O"}, "saddle": {"its_unstable_mode_moves_most": "O", "moving_O's_metals": "Zn at 1.91 Å (4 O), Zn at 1.93 Å (4 O), In at 2.18 Å (5 O)", "atoms_within_3.5_Å_of_the_moving_O_xyz": "O 0.00 0.00 0.00; Zn 0.08 1.80 0.64; Zn 0.09 -1.10 -1.58; In -1.52 -1.07 1.13; O -1.30 -2.31 -0.52; O -2.76 0.55 0.28; Zn 1.48 -1.30 2.06; In -2.18 1.19 -1.63; O 1.96 2.34 0.38; O -1.12 2.86 -0.66; O 1.47 0.42 2.81; O -0.17 -2.22 2.33; O 1.41 -2.52 -1.58", "imaginary_wavenumber_cm⁻¹": 84}, "end": {"metals_about_the_emptied_site": "InZn3"}, "end_over_the_start_eV": {"r²SCAN": 0.77, "HSE06": 0.72, "DD-PBE0": 0.68, "HISS": 0.56, "HSE06, relaxed": 0.71}, "barrier_eV": {"r²SCAN": 0.95, "HSE06": 0.89, "DD-PBE0": 0.86, "HISS": 0.71, "HSE06, relaxed": 0.88}, "barrier's_range_across_methods": {"eV": 0.23, "percent_of_their_mean": 27}, "zero-point_change_eV": 0.07, "rates": {"100 °C": {"prefactor_THz": 4.5, "log10_of_the_rate_per_second": {"r²SCAN": -0.1, "HSE06": 0.7, "DD-PBE0": 1.1, "HISS": 3.0, "HSE06, relaxed": 0.8}, "range_in_decades": 3.2}, "250 °C": {"prefactor_THz": 7.3, "log10_of_the_rate_per_second": {"r²SCAN": 3.8, "HSE06": 4.3, "DD-PBE0": 4.6, "HISS": 6.0, "HSE06, relaxed": 4.4}, "range_in_decades": 2.3}, "400 °C": {"prefactor_THz": 9.0, "log10_of_the_rate_per_second": {"r²SCAN": 5.9, "HSE06": 6.3, "DD-PBE0": 6.5, "HISS": 7.6, "HSE06, relaxed": 6.4}, "range_in_decades": 1.8}}}, {"hop": "the vacancy moves", "saddles_on_the_way": 2, "film's_change": {"furthest_move": "O by 2.24 Å", "move_over_0.5_Å": "6 O, 3 Zn and 1 In", "bonds_broken": "1 In–O and 2 Zn–O", "bonds_made": "2 In–O and 4 Zn–O"}, "saddle": {"its_unstable_mode_moves_most": "O", "moving_O's_metals": "Zn at 1.84 Å (3 O), In at 2.01 Å (5 O)", "atoms_within_3.5_Å_of_the_moving_O_xyz": "O 0.00 0.00 0.00; Zn 1.81 -0.16 -0.25; In -1.52 -0.22 -1.29; O -0.04 1.66 2.25; Zn -1.06 2.43 0.89; O 2.56 1.42 0.58; O -1.70 -1.66 1.96; O -0.41 -1.00 -2.91; In -0.87 -0.12 3.08; O -3.23 -0.10 0.08; Ga 1.77 1.98 2.12; O -2.18 1.65 -2.17", "imaginary_wavenumber_cm⁻¹": 112}, "end": {"metals_about_the_emptied_site": "InZn2"}, "end_over_the_start_eV": {"r²SCAN": 0.32, "HSE06": 0.28, "DD-PBE0": 0.22, "HISS": 0.11, "HSE06, relaxed": 0.28}, "barrier_eV": {"r²SCAN": 1.04, "HSE06": 0.98, "DD-PBE0": 0.94, "HISS": 0.87, "HSE06, relaxed": 0.99}, "barrier's_range_across_methods": {"eV": 0.16, "percent_of_their_mean": 17}, "zero-point_change_eV": 0.05, "rates": {"100 °C": {"prefactor_THz": 0.37, "log10_of_the_rate_per_second": {"r²SCAN": -2.4, "HSE06": -1.7, "DD-PBE0": -1.1, "HISS": -0.2, "HSE06, relaxed": -1.8}, "range_in_decades": 2.2}, "250 °C": {"prefactor_THz": 0.5, "log10_of_the_rate_per_second": {"r²SCAN": 1.7, "HSE06": 2.2, "DD-PBE0": 2.6, "HISS": 3.3, "HSE06, relaxed": 2.2}, "range_in_decades": 1.6}, "400 °C": {"prefactor_THz": 0.57, "log10_of_the_rate_per_second": {"r²SCAN": 4.0, "HSE06": 4.4, "DD-PBE0": 4.7, "HISS": 5.2, "HSE06, relaxed": 4.4}, "range_in_decades": 1.2}}}]}, {"charge": "0", "start": {"vacant_O_site_in_the_perfect_film": {"its_metals_(and_how_many_O_each_has)": "Zn at 1.93 Å (4 O), Zn at 2.01 Å (5 O), In at 2.08 Å (5 O), Zn at 2.11 Å (4 O)", "Bader_charge_e": -1.27, "electron's_potential_energy_over_the_mean_at_O_eV": 0.13}, "trapped_electrons": {"of_the_highest_filled_level": "In with 4 O has 20% (and gains 0.79 e), Zn with 3 O has 16% (and gains 0.35 e)", "closest_of_those_metals": "In–Zn at 2.56 Å, against 3.25 in the perfect film"}}, "search": "12 relaxations at neighbouring places, 18 NEBs and 18 saddles", "ionising": "It can give electrons to the conduction band. In r²SCAN the lowest such way found has its top 0.81 eV over the start. That is only an upper bound, and has no rate, since the band lies well over its true edge at this k-point. That way is lower than any hop that was found at this charge, so in r²SCAN it would probably ionise first.", "hops": [{"hop": "the vacancy moves", "saddles_on_the_way": 1, "film's_change": {"furthest_move": "O by 2.43 Å", "move_over_0.5_Å": "5 O and 1 Zn", "bonds_broken": "1 In–O and 4 Zn–O", "bonds_made": "2 In–O and 3 Zn–O"}, "saddle": {"its_unstable_mode_moves_most": "O", "moving_O's_metals": "Zn at 1.90 Å (4 O), Zn at 1.96 Å (4 O), Zn at 2.25 Å (3 O), In at 2.38 Å (5 O)", "atoms_within_3.5_Å_of_the_moving_O_xyz": "O 0.00 0.00 0.00; Zn 0.09 1.83 0.52; Zn 0.20 -1.07 -1.63; Zn 0.45 -0.92 2.00; In -1.93 -1.09 0.86; O -1.09 -2.29 -0.69; O -2.90 0.61 0.06; In -2.11 1.24 -1.79; O 1.99 2.29 0.24; O 1.64 0.38 2.71; O -1.07 2.93 -0.79; O 1.77 -2.22 -1.77; O -1.01 2.62 2.01", "imaginary_wavenumber_cm⁻¹": 146}, "end": {"trapped_electrons": {"of_the_highest_filled_level": "In with 4 O has 21% (and gains 0.73 e), Zn with 3 O has 17% (and gains 0.36 e)", "closest_of_those_metals": "In–Zn at 2.66 Å, against 3.34 in the perfect film"}, "metals_about_the_emptied_site": "InZn3"}, "end_over_the_start_eV": {"r²SCAN": 0.78, "HSE06": 0.89, "DD-PBE0": 0.93, "HISS": 1.08, "HSE06, relaxed": 0.85}, "barrier_eV": {"r²SCAN": 1.61, "HSE06": 1.83, "DD-PBE0": 1.94, "HISS": 2.16, "HSE06, relaxed": 1.84}, "barrier's_range_across_methods": {"eV": 0.55, "percent_of_their_mean": 29}, "zero-point_change_eV": -0.04, "rates": {"100 °C": {"prefactor_THz": 83.0, "log10_of_the_rate_per_second": {"HSE06": -10.8, "DD-PBE0": -12.3, "HISS": -15.3, "HSE06, relaxed": -10.9}, "range_in_decades": 4.5}, "250 °C": {"prefactor_THz": 76.0, "log10_of_the_rate_per_second": {"HSE06": -3.8, "DD-PBE0": -4.8, "HISS": -6.9, "HSE06, relaxed": -3.8}, "range_in_decades": 3.2}, "400 °C": {"prefactor_THz": 73.0, "log10_of_the_rate_per_second": {"HSE06": 0.2, "DD-PBE0": -0.6, "HISS": -2.3, "HSE06, relaxed": 0.1}, "range_in_decades": 2.5}}, "notes": ["At the saddle, in r²SCAN, the highest filled level lies over the conduction edge or within 0.3 eV of it, so in a larger cell the band may take its electrons."]}]}], "note_on_the_runs": "A run of rough relaxations has up to four, with the time of all and the steps of the longest.", "run_times": ["rough r²SCAN relaxations of a search, in our DFT code, 6 runs (161 atoms): 250 to 403 s each on 8 vCPUs (AMD EPYC).", "rough r²SCAN bands, with their saddles and descents, in our DFT code, 41 runs (161 atoms): 114 to 2,623 s each on 8 vCPUs (AMD EPYC, Intel Xeon).", "r²SCAN saddle search and single point, in our DFT code, 5 runs (161 atoms): 242 to 477 s each on 8 vCPUs (AMD EPYC).", "single points in HSE06, DD-PBE0, HISS, with the search for lower states, in our DFT code, 8 runs (161 atoms): 37 to 120 s each on one H200.", "HSE06 saddle search and single point, in our DFT code, 4 runs (161 atoms): 29 to 45 s each on one H200.", "r²SCAN relaxation and single point, in our DFT code, 4 runs (161 atoms): 182 to 332 s each on 8 vCPUs (AMD EPYC).", "HSE06 relaxation and single point, in our DFT code, 4 runs (161 atoms): 25 to 29 s each on one H200.", "the whole cell's rough r²SCAN force constants, by finite differences, in our DFT code, 6 runs (161 atoms): 162 to 208 s each on one H200."]}